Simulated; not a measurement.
{"formula": "Ba4SrTe5", "space_group": "R-3m", "property": "lattice thermal conductivity", "of": {"temperature_K": 300}, "method": {"name": "the phonons' Boltzmann equation with three-phonon, four-phonon and isotope scattering, and wave-like tunnelling between branches, on forces from r²SCAN+rVV10", "program": "The DFT code, phono3py 4.13 and FourPhonon 1.3, with our own scripts for the force constants", "known_error": "In our test of r²SCAN near 300 K on 44 crystals that are bonded in three dimensions, it lay typically 13% above single crystals' measured values and 50% above polycrystals', and one in ten was off by a factor of 2."}, "notes": ["Ba and Sr are ordered here on sites with like surroundings, over which a real sample may mix them at random. The conductivity is the ordered model's. Scattering by disorder is left out, so the disordered alloy's may be several times lower, above all where it mixes unlike masses.", "The conductivity is a mean over directions, for the perfect lattice as it is at 0 K, whether or not that survives to this temperature.", "The force constants were fitted to the forces in 96 randomly displaced supercells, with Born charges found by perturbation theory with r²SCAN.", "The strongest bonds set the cubic forces' share, which says little of a loosely held atom.", "The carriers' medians are weighted by the heat that each mode carries, and that of the free path needn't be the product of the other two. These medians follow whichever modes still carry the heat, so more scattering can raise them.", "Branches are counted from the lowest at each wavevector.", "The phonons' mesh has 867 wavevectors, and a listed mode's share of the heat is that of all its equivalent wavevectors together. The modes nearest Γ also stand for the longer waves that the mesh misses, so their shares, and those of the lowest frequencies, depend on the mesh. The four-phonon rates are sampled at random, so the lifetime and share of a mode that is scattered mostly that way can be far off.", "Tunnelling between branches is in the conductivity, and is left out of the shares of the heat and of the medians.", "An element's sites are numbered in the order in which the structure lists them.", "Wavevectors q are in the reciprocal axes of the conventional cell.", "The values leave out spin–orbit coupling.", "The remaining notes are on the crystal's structure and ground state.", "The gap in r²SCAN+rVV10 is typically 20 to 30% too narrow, by our tests.", "With spin–orbit coupling a gap in r²SCAN+rVV10 is usually too narrow, so it needn't be nearer the real one than the gap without."], "caution": "The crystal's structure or ground state is in some doubt; see the notes after the results.", "structure": {"cell": {"a": 4.91, "c": 60.21}, "sites": [["Ba", "6c", 0, 0, 0.2007], ["Ba", "6c", 0, 0, 0.398], ["Sr", "3a", 0, 0, 0], ["Te", "3b", 0, 0, 0.5], ["Te", "6c", 0, 0, 0.0987], ["Te", "6c", 0, 0, 0.3026]], "relaxed_in": "r²SCAN+rVV10", "starting_structure": "a guess, made by putting other elements into another crystal's structure, and relaxing or resizing it with learned potentials"}, "values": {"conductivity_W_per_m_K": 6.1, "conductivity_by_axis_W_per_m_K": {"a": 6.1, "b": 6.1, "c": 6.0}, "isotopically_pure_conductivity_W_per_m_K": 6.2, "conductivity_in_100_nm_grains_W_per_m_K": 4.4, "conductivity_by_axis_within_one_100_nm_grain_W_per_m_K": {"a": 4.5, "b": 4.5, "c": 4.2}, "frequency_below_which_heat_is_carried_in_100_nm_grains_cm-1": {"50%": 57, "90%": 90}, "percent_of_heat_by_the_lowest_three_branches_in_100_nm_grains": 28, "lattice_thermal_diffusivity_mm2_per_s": 6.2, "isochoric_heat_capacity_MJ_per_m3_K": 0.97, "heat_carriers": {"median_free_path_nm": 30, "median_speed_km_per_s": 1.6, "median_lifetime_ps": 15, "percent_of_heat_capacity_that_carries_half_the_heat": 8.5}, "frequency_below_which_heat_is_carried_cm-1": {"50%": 52, "90%": 87}, "percent_of_heat_by_frequency_cm-1": {"0 to 20": 11, "20 to 30": 10, "30 to 40": 11, "40 to 50": 15, "50 to 60": 15, "60 to 70": 11, "70 to 80": 9, "80 to 90": 10, "90 to 100": 5, "over 100": 3}, "percent_of_heat_by_branch": {"1": 14, "2": 10, "3": 11, "4": 7, "5": 7, "6": 7, "7 to 30": 43}, "modes_that_carry_the_most_heat": [{"branch": 3, "at": "q = (0, 0, 1)", "equivalent_wavevectors": 2, "frequency_cm-1": 17, "speed_km_per_s": 3.1, "lifetime_ps": 150, "percent_of_heat": 1.3}, {"branch": 1, "at": "q = (0, 1/17, 1)", "equivalent_wavevectors": 6, "frequency_cm-1": 11, "speed_km_per_s": 1.6, "lifetime_ps": 240, "percent_of_heat": 1.3}, {"branch": 1, "at": "q = (1/17, 1/17, 0)", "equivalent_wavevectors": 6, "frequency_cm-1": 12, "speed_km_per_s": 1.5, "lifetime_ps": 350, "percent_of_heat": 1.3}, {"branch": 3, "at": "q = (1/17, 0, 0)", "equivalent_wavevectors": 6, "frequency_cm-1": 16, "speed_km_per_s": 3.7, "lifetime_ps": 36, "percent_of_heat": 0.9}, {"branch": 2, "at": "q = (1/17, 0, 1)", "equivalent_wavevectors": 6, "frequency_cm-1": 12, "speed_km_per_s": 2.0, "lifetime_ps": 100, "percent_of_heat": 0.8}, {"branch": 3, "at": "q = (1/17, 1/17, 1)", "equivalent_wavevectors": 12, "frequency_cm-1": 21, "speed_km_per_s": 1.5, "lifetime_ps": 130, "percent_of_heat": 0.8}, {"branch": 2, "at": "q = (1/17, 1/17, 1)", "equivalent_wavevectors": 12, "frequency_cm-1": 19, "speed_km_per_s": 2.5, "lifetime_ps": 31, "percent_of_heat": 0.6}, {"branch": 2, "at": "q = (1/17, 0, 0)", "equivalent_wavevectors": 6, "frequency_cm-1": 10, "speed_km_per_s": 2.5, "lifetime_ps": 52, "percent_of_heat": 0.6}], "heat_capacity_weighted_anharmonic_linewidth_percent_of_frequency": 0.88, "cubic_forces_at_classical_thermal_displacements_percent_of_harmonic": 21, "four_phonon_percent_of_heat_carrying_phonons_scattering": 17, "tunnelling_percent_of_conductivity": 4}, "ground_state": {"method": "r²SCAN+rVV10", "program": "dft", "energy_above_hull_meV_per_atom": 5, "magnetic_order": "none"}, "notes_on_the_results": {"notes": ["The conductivity would be 29% higher without four-phonon scattering, and 4% lower in the relaxation-time approximation.", "Our own correction for the longest sound waves, which phono3py's mesh samples poorly, gives 3% of the conductivity.", "The grains' walls are taken to scatter every phonon. The conductivity in grains includes 0.25 W/(m K) of tunnelling, which was calculated again with the walls' scattering added to the modes' widths. The values by axis within one grain include tunnelling.", "Tunnelling isn't calculated again for the mean values without four-phonon scattering and with one isotope of each element, but is held at 0.25 W/(m K).", "By the fitted force constants, the lowest optical mode at Γ is 37 cm⁻¹, moving the atoms mostly perpendicular to c, with 55% of its kinetic energy on Ba (40% on Ba2 and 15% on Ba1) and 45% on Te (33% on Te2 and 12% on Te3); and the lowest mode of the waves that double the cell, at q = (0, 0, 3/2), is 19 cm⁻¹, moving the atoms mostly perpendicular to c, with 53% of its kinetic energy on Ba (38% on Ba1 and 15% on Ba2) and 47% on Te (25% on Te2 and 19% on Te1). Under 40 cm⁻¹ the fit can be off by tens of cm⁻¹, and can hide a weak instability. A mode can be low because its atoms are heavy, so these shares needn't show which atom is held most loosely.", "A separate calculation of its harmonic spectrum, by frozen waves, found no imaginary mode at its own wavevectors.", "The remaining notes are on the crystal's structure and ground state.", "Learned potentials relaxed some other structures of this formula and put them higher, and DFT didn't calculate them, so one may still be lower."]}, "run_times": {"this_property": ["Drawing of randomly displaced supercells: 1 s on 4 vCPUs (AMD EPYC).", "r²SCAN+rVV10 single point, 90 runs: from 9 s (40 atoms, 4 k-points) to 46 s (50 atoms, 12 k-points) on 16 vCPUs (AMD EPYC), summing to 23 min.", "r²SCAN+rVV10 single point, 10 runs (30 atoms, 4 k-points): 20 to 26 s each on 4 vCPUs (AMD EPYC), summing to 4.0 min.", "r²SCAN DFPT permittivity and Born charges with their ground state (10 atoms, 49 k-points, further k-points of its own for the field's response): 35 s on 16 vCPUs (AMD EPYC).", "phono3py and FourPhonon, phonon Boltzmann transport with three-phonon scattering and randomly sampled four-phonon processes, after a fit of force constants to given forces (10 atoms, 867 three-phonon q-points): 3.5 min on 16 vCPUs (AMD EPYC).", "Together these used 7.6 vCPU-hours."]}}